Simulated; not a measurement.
{"title": "Ordered monolayers of R–COOH (R = benzyl) on bare W(110)", "method": "Plane-wave PAW DFT in VASP 6.6.1, at 0 K with no vibrations. rev-vdW-DF2 relaxed the structures, and r²SCAN+rVV10, optB88-vdW and BEEF-vdW are single points on those. The three vdW-DFs use VASP's recommended PAW datasets at 500 eV, and r²SCAN+rVV10 harder ones at 600 eV. The single points have real-space projectors, a dipole correction and on a metal a finer mesh of k-points than the relaxations. Smearing is Gaussian, of 0.15 eV on a metal and otherwise 0.03, and energies are extrapolated to none. At each density, rigid molecules with extended chains were packed from random starts, the learned potential PET-MAD-S with D3 relaxed and varied the best of those, and DFT relaxed the lowest few. The free molecule is the lowest of up to four conformers, with its chain extended. A second search on the potential began from the lowest arrangements of the heads and their protons that it had found with ethyl tails. Where a layer seemed to lie too high it had a further start, which was built from a like layer with another tail or on a like face, or came from a longer search on the potential. Further searches started with a ring lying flat on the face, and at each density also with an upright molecule beside it. That one had to stay bound to the face.", "known_errors": "This kind of calculation missed our marks against measured monolayers, each of which was compared at its measured density, or else at the one with the lowest energy per molecule. For 33 layers the change of work function was off by 0.5 to 0.6 eV (69 to 87%, by the functional), mostly too negative, which is about as poor as guessing one value. Only 8 of those were measured from a clean face, and there rev-vdW-DF2 was off by 0.4 eV (56%). The tilts of 22 were off by 23° (109%), mostly too large. The thicknesses of 13 were off by 18%, and the densities of 18 by 19%, both mostly too small. The energies are unchecked. A second, harder search of 55 random layers found a packing over 0.1 eV lower for 3 of them, by up to 0.3 eV (16%). It moved their changes of work function, which depend strongly on the packing, by about 0.14 eV (12%) on average, and by up to 1.6 eV. Finer k-points moved 16 layers' energies by at most 0.02 eV (0.3% on average). The layer is a perfect crystal with at most three molecules in its cell, on a flat face. So small a cell can space the heads unevenly, which overstates a layer's crowding. A real layer has disordered chains, domains and pinholes, and may rebuild the face, as thiolates do on Cu, Ag and Au by binding adatoms. The search started from the stated form of the head, with acidic protons free to move, so another form may be lower. No barrier to forming the layer, or to its falling apart, was calculated. The energies leave out the entropy that a gas loses on binding, and any solvent, so they don't by themselves say which density forms. ", "face": {"name": "bare W(110)", "made": "The slab was cut from the bulk crystal, with 4 atomic layers. The lowest 2 are held at the bulk's places. It keeps the lattice constants of r²SCAN+rVV10, and was relaxed again in each layer's own cell."}, "molecule": {"formula": "C₈H₈O₂", "smiles": "OC(=O)Cc1ccccc1", "R": "benzyl"}, "equation": "R–COOH → RCOO* + ½ H₂", "notation": "* marks what is on the face, and a negative energy is downhill from the clean face and the gas. A tilt is from the face's normal, and the thickness runs from the clean face's highest atom to each molecule's highest, both other than H, and is averaged over the cell's molecules. The change of work function is that of the vacuum level over the face, against that under the slab.", "layers": [{"molecules_per_nm²": 4.72, "area_per_molecule_Å²": 21.2, "molecules_in_the_cell": 2, "k_points": "5×8", "energy_of_the_equation_per_molecule_eV": {"rev-vdW-DF2": -2.61, "r²SCAN+rVV10": -2.79, "optB88-vdW": -2.82, "BEEF-vdW": -1.97}, "energy_per_area_in_rev-vdW-DF2_eV_per_nm²": -12.3, "change_of_work_function_eV": {"rev-vdW-DF2": -1.46, "r²SCAN+rVV10": -1.59, "optB88-vdW": -1.41, "BEEF-vdW": -1.35}, "work_function_of_the_clean_slab_eV": {"rev-vdW-DF2": 5.07, "r²SCAN+rVV10": 5.01, "optB88-vdW": 5.06, "BEEF-vdW": 5.06}, "tilt_of_each_tail_degrees": [30, 44], "thickness_Å": 7.3, "each_molecule's_bonds_to_the_face_Å": ["O–W 2.17, O–W 2.19, O–W 2.19, O–W 2.20, C–W 2.23, C–W 2.68", "O–W 2.09, O–W 2.11"], "packings_relaxed_with_the_potential": 238, "DFT's_other_packings_above_it_eV_per_molecule": [0.2], "notes_on_the_results": {"doubts": ["A carboxylate has bent over, and binds through its carbon too, with two single C–O bonds. Its dipole is unlike the upright form's."]}}, {"molecules_per_nm²": 4.04, "area_per_molecule_Å²": 24.7, "molecules_in_the_cell": 2, "k_points": "6×7", "energy_of_the_equation_per_molecule_eV": {"rev-vdW-DF2": -2.57, "r²SCAN+rVV10": -2.76, "optB88-vdW": -2.81, "BEEF-vdW": -2.01}, "energy_per_area_in_rev-vdW-DF2_eV_per_nm²": -10.4, "change_of_work_function_eV": {"rev-vdW-DF2": -1.83, "r²SCAN+rVV10": -1.99, "optB88-vdW": -1.77, "BEEF-vdW": -1.72}, "work_function_of_the_clean_slab_eV": {"rev-vdW-DF2": 5.07, "r²SCAN+rVV10": 5.01, "optB88-vdW": 5.06, "BEEF-vdW": 5.05}, "tilt_of_each_tail_degrees": [75, 56], "thickness_Å": 6.8, "each_molecule's_bonds_to_the_face_Å": ["O–W 2.10, O–W 2.11", "O–W 2.08, O–W 2.10"], "packings_relaxed_with_the_potential": 234, "DFT's_other_packings_above_it_eV_per_molecule": [0.02, 0.07, 0.11]}, {"molecules_per_nm²": 3.54, "area_per_molecule_Å²": 28.3, "molecules_in_the_cell": 2, "k_points": "6×5", "energy_of_the_equation_per_molecule_eV": {"rev-vdW-DF2": -3.24, "r²SCAN+rVV10": -3.52, "optB88-vdW": -3.24, "BEEF-vdW": -2.23}, "energy_per_area_in_rev-vdW-DF2_eV_per_nm²": -11.5, "change_of_work_function_eV": {"rev-vdW-DF2": -1.73, "r²SCAN+rVV10": -1.9, "optB88-vdW": -1.68, "BEEF-vdW": -1.64}, "work_function_of_the_clean_slab_eV": {"rev-vdW-DF2": 5.08, "r²SCAN+rVV10": 5.02, "optB88-vdW": 5.07, "BEEF-vdW": 5.07}, "tilt_of_each_tail_degrees": [106, 69], "thickness_Å": 4.6, "each_molecule's_bonds_to_the_face_Å": ["O–W 2.11, O–W 2.14, C–W 2.20, C–W 2.23, C–W 2.37, C–W 2.41, C–W 2.45, C–W 2.49, C–W 2.51, C–W 2.52, C–W 2.53, C–W 2.55", "O–W 2.11, O–W 2.11"], "packings_relaxed_with_the_potential": 235, "doubts": ["Some of these results are doubtful; see the notes after them."], "notes_on_the_results": {"doubts": ["A ring has leant over, and binds the metal through its own carbons, so its values are unlike an upright layer's, which in BEEF-vdW is often the lower."]}}], "between_the_densities": {"molecules_per_nm²_with_the_lowest_energy_per_molecule": {"rev-vdW-DF2": 3.54, "r²SCAN+rVV10": 3.54, "optB88-vdW": 3.54, "BEEF-vdW": 3.54}, "one_density_is_within_0.05_eV_of_the_lowest_in_every_method": true, "energy_of_each_added_molecule_eV": {"from 3.54 to 4.04 per nm²": {"rev-vdW-DF2": 2.1, "r²SCAN+rVV10": 2.6, "optB88-vdW": 0.2, "BEEF-vdW": -0.5}, "from 4.04 to 4.72 per nm²": {"rev-vdW-DF2": -2.9, "r²SCAN+rVV10": -3.0, "optB88-vdW": -2.9, "BEEF-vdW": -1.8}}, "note": "An added molecule's energy is a small difference between two layers, which magnifies their errors several times."}, "structure_of_one_layer": {"molecules_per_nm²": 4.72, "cell_Å": [[0.0, 7.744, 0.0], [-5.476, 0.0, 0.0], [0.0, 0.0, 36.0]], "atoms_Å": ["W -1.83 1.29 1.00 held", "W -0.91 2.58 3.24 held", "W -0.01 3.86 5.49", "W -4.59 5.17 7.69", "W -2.74 3.87 1.00 held", "W -1.83 5.16 3.24 held", "W -0.92 6.44 5.45", "W -0.06 -0.01 7.66", "W -3.65 6.45 1.00 held", "W -2.74 0.00 3.24 held", "W -1.82 1.29 5.50", "W -0.88 2.62 7.72", "W -4.56 1.29 1.00 held", "W -3.65 2.58 3.24 held", "W -2.73 3.88 5.48", "W -1.82 5.17 7.74", "W 0.00 3.87 1.00 held", "W -4.56 5.16 3.24 held", "W -3.65 6.45 5.51", "W -2.75 0.03 7.70", "W -0.91 6.45 1.00 held", "W 0.00 0.00 3.24 held", "W -4.56 1.29 5.50", "W -3.57 2.61 7.65", "O -4.92 2.41 9.36", "C -5.21 1.06 9.59", "O -4.15 0.19 9.35", "C -5.97 0.78 10.87", "C -5.18 0.93 12.16", "C -3.96 1.61 12.23", "C -3.28 1.72 13.45", "C -3.81 1.16 14.61", "C -5.04 0.49 14.55", "C -5.70 0.36 13.33", "H -6.37 -0.25 10.80", "H -6.84 1.46 10.88", "H -3.54 2.08 11.33", "H -2.33 2.25 13.49", "H -3.28 1.26 15.56", "H -5.47 0.04 15.45", "H -6.64 -0.19 13.29", "O -2.14 5.40 9.81", "C -3.28 5.39 10.40", "O -4.37 5.16 9.77", "C -3.38 5.80 11.84", "C -2.46 5.18 12.87", "C -1.26 4.52 12.58", "C -0.46 4.04 13.62", "C -0.84 4.20 14.95", "C -2.04 4.85 15.25", "C -2.84 5.34 14.22", "H -4.42 5.69 12.15", "H -3.19 6.90 11.82", "H -0.94 4.39 11.54", "H 0.47 3.53 13.39", "H -0.20 3.81 15.75", "H -2.36 4.98 16.29", "H -3.77 5.86 14.45"]}, "run_times": ["rev-vdW-DF2 relaxation of a molecule in VASP, with the learned potential PET-MAD-S choosing the steps, 2 runs (18 atoms): 328 to 359 s each on 32 vCPUs (AMD EPYC).", "single points of a molecule in VASP, in rev-vdW-DF2, optB88-vdW, BEEF-vdW (18 atoms): 261 s on 32 vCPUs (Intel Xeon).", "single points of a molecule in VASP, in r²SCAN+rVV10 (18 atoms): 386 s on 32 vCPUs (AMD EPYC).", "rev-vdW-DF2 relaxation of a molecule in VASP, with the learned potential PET-MAD-S choosing the steps (2 atoms): 160 s on 8 vCPUs (AMD EPYC).", "single points of a molecule in VASP, in rev-vdW-DF2, optB88-vdW, BEEF-vdW (2 atoms): 206 s on 8 vCPUs (AMD EPYC).", "single points of a molecule in VASP, in r²SCAN+rVV10 (2 atoms): 183 s on 8 vCPUs (AMD EPYC).", "search over packings with the learned potential PET-MAD-S and D3, 15 runs (44 to 66 atoms): 180 to 949 s each on 32 vCPUs (AMD EPYC, Intel Xeon).", "rev-vdW-DF2 relaxation in VASP, with the learned potential PET-MAD-S choosing the steps, 9 runs (58 to 66 atoms): 966 to 3,173 s each on 32 vCPUs (AMD EPYC, Intel Xeon).", "rev-vdW-DF2 relaxation in VASP, with the learned potential PET-MAD-S choosing the steps, 15 runs (16 to 33 atoms): 666 to 3,981 s each on 16 vCPUs (AMD EPYC, Intel Xeon).", "single points in VASP, in rev-vdW-DF2, optB88-vdW, BEEF-vdW, 5 runs (58 to 66 atoms): 2,668 to 5,878 s each on 32 vCPUs (AMD EPYC).", "single points in VASP, in r²SCAN+rVV10, 6 runs (24 to 66 atoms): 4,274 to 10,448 s each on 32 vCPUs (AMD EPYC, Intel Xeon).", "single points in VASP, in rev-vdW-DF2, with spin, 3 runs (58 to 66 atoms): 779 to 1,151 s each on 32 vCPUs (AMD EPYC).", "single points in VASP, in rev-vdW-DF2, optB88-vdW, BEEF-vdW, 5 runs (24 to 32 atoms): 2,162 to 3,674 s each on 16 vCPUs (AMD EPYC, Intel Xeon).", "search over packings with the learned potential PET-MAD-S and D3, 7 runs (26 to 33 atoms): 102 to 357 s each on 16 vCPUs (AMD EPYC, Intel Xeon)."]}